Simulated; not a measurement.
{"material": "Pm-3m ScF₃(110) on P4/nmm LaCuOS(102)", "family": "junctions of semiconductors and insulators", "design": {"substrate": "LaCuOS", "film": "ScF3", "fit": 1}, "method": "One abrupt interface between two stoichiometric slabs in vacuum, at 0 K, with the film strained to the substrate. Indices are on the axes of each space group's standard setting. Each crystal was relaxed beforehand in r²SCAN+rVV10 in VASP. The learned potential PET-MAD ranked its faces and endings, and with D3 chose the arrangement, and but for magnetic metals and some other magnets set the film's thinning and inner displacements and each slab's far face, which DFT holds as they are. r²SCAN+rVV10 in our DFT code (PAW, 480 eV, dipole correction) relaxed up to 6 Å on each side of the interface, and the same atoms of each slab alone, for up to three pairs of endings. The values are those of the pair with the highest work of separation less the cost of its two cuts, which is the potential's less what the bare slabs gain in DFT. Band edges are those of the unstrained bulk crystals in HSE06, plus any spin–orbit shift from r²SCAN in VASP, lined up by the atoms' potentials in each slab's middle, and followed to the interface along any field there.", "check_against_measurements": {"summary": "The valence offsets were compared with published measurements on 103 pairs, whatever face was measured, and the conduction offsets on 40, many of them derived from measured gaps. They were 0.91 and 0.93 eV off (root mean square). Half of the valence offsets were within 0.38 eV, but 19 missed by over 1 eV, and the worst by 3.9 eV. Sorted afterwards, those with a face that is said to be made neutral by a partly filled plane, or with a warning of a field, did no better than predicting no change, and those with a gap of over 6 eV were about 1.2 eV off. The work and the dipole are unchecked. About a fifth of the library was added after this comparison: most of its magnets, ordered alloys and semimetals, every crystal of over 24 atoms, and those with Pr, Nd or a noble gas.", "properties": {"valence offset": {"bar": "missed, with a mean error in a change of 0.92 eV, against a bar of 0.35 and 1.76 for predicting no change", "least_change_taken_as_resolved": "0.95 eV"}, "conduction offset": {"bar": "missed, with a mean error in a change of 0.70 eV, against a bar of 0.35 and 1.42 for predicting no change", "least_change_taken_as_resolved": "0.95 eV"}}}, "warnings": ["Nothing tests how far the two crystals would react in time, or whether this interface could be grown. Other faces, endings or oxygen contents can give very different values."], "caution": "Some of these results are doubtful; see the notes after them.", "substrate": {"formula": "LaCuOS", "space_group": "P4/nmm", "lattice_lengths_A": [3.965, 3.965, 8.464], "face": "(102)", "cells_in_the_ending": 1, "outer_planes_before_relaxing": "CuO, LaS at 0.6 Å, LaS at 0.9 Å, CuO at 1.4 Å", "on_the_relaxed_bare_face": "each element's outermost atom lies at a depth of 0.0 Å for O, 0.6 Å for Cu, 0.6 Å for S and 0.7 Å for La", "hse06_gap_eV": 2.86, "r2scan_rvv10_gap_without_spin_orbit_coupling_eV": 1.91, "spin_orbit_coupling_included": true, "bare_ionisation_energy_eV": 4.62, "bare_electron_affinity_eV": 1.76}, "film": {"formula": "ScF3", "space_group": "Pm-3m", "lattice_lengths_A": [4.032, 4.032, 4.032], "face": "(110)", "cells_in_the_ending": 1, "outer_planes_before_relaxing": "F, ScF at 1.4 Å, F₂ at 2.9 Å (the cut goes through a plane of F₂, and leaves it partly filled, with F)", "on_the_relaxed_bare_face": "each element's outermost atom lies at a depth of 0.0 Å for F and 1.8 Å for Sc", "note": "The lattice lengths are the unstrained crystal's, and the bare levels the strained film's.", "hse06_gap_eV": 8.79, "r2scan_rvv10_gap_without_spin_orbit_coupling_eV": 6.98, "spin_orbit_coupling_included": false, "bare_ionisation_energy_eV": 12.94, "bare_electron_affinity_eV": 4.14}, "fit": "2 cells of ScF₃(110) on 1 of LaCuOS(102), with [001] along [010], in 46.0 Å² and 112 atoms; the film is strained by +1.7% and −1.7% in the plane and −0.5% along its normal", "values": {"valence_offset_eV": -5.64, "conduction_offset_eV": 0.3, "work_of_separation_J_per_m2": 1.05, "shortest_distance_across_A": 1.99, "interface_dipole_eV": 2.68, "alignment": "straddling (type I), with the lower conduction edge in LaCuOS and the higher valence edge in LaCuOS"}, "standard_errors": {}, "definitions": {"valence_offset_eV": "The film's valence edge less the substrate's.", "conduction_offset_eV": "The film's conduction edge less the substrate's.", "work_of_separation_J_per_m2": "The energy to part the interface into two relaxed slabs, with the film still strained.", "shortest_distance_across_A": "The shortest distance between an atom of the substrate and one of the film.", "interface_dipole_eV": "How far joining raises the film's levels against the substrate's, from where a common vacuum level puts them."}, "search": ["the learned potential PET-MAD, with D3's dispersion, relaxed 32 placings, and has a work of separation of 1.11 J/m² for this one", "LaCuOS ends, before relaxing and in one cell of its face, in CuO, LaS at 0.6 Å, LaS at 0.9 Å, CuO at 1.4 Å", "ScF₃ ends, before relaxing and in one cell of its face, in F, ScF at 1.4 Å, F₂ at 2.9 Å (the cut goes through a plane of F₂, and leaves it partly filled, with F)"], "other_endings": [], "bonding": "shortest distance across 1.99 Å (Sc–O, the film's atom first); contacts within 1.17 times their covalent radii and 0.7 Å of both atoms' shortest: Sc–O 2.2 per nm² at 1.99 Å, F–La 6.5 per nm² at 2.46–2.68 Å, Sc–Cu 2.2 per nm² at 2.99 Å", "structure": {"cell_A": [[3.965, 0.0, 0.0], [0.0, 11.598, 0.0], [0.0, 0.0, 53.76]], "symbols": "Cu O S La La S Cu O Cu O S La La S Cu O Cu O S La La S Cu O Cu O S La La S Cu O Cu O S La La S Cu O Cu O S La La S Cu O Cu O S La La S Cu O F Sc F F F Sc F F F Sc F F F Sc F F F Sc F F F Sc F F F Sc F F F Sc F F F Sc F F F Sc F F F Sc F F F Sc F F F Sc F F F Sc F F", "substrate_atoms": 56, "positions_from_the_learned_potential_A": [[0.0, 7.12, 7.6], [3.96, 1.16, 7.02], [0.0, 9.42, 7.62], [3.96, 3.4, 7.71], [1.98, 0.24, 7.81], [1.99, 5.98, 7.88], [1.98, 8.5, 8.61], [1.98, 2.49, 8.49], [0.0, 9.7, 9.97], [3.96, 3.83, 9.95], [0.01, 0.43, 10.47], [3.96, 6.14, 10.55], [1.98, 2.91, 10.85], [1.99, 8.67, 10.94], [1.98, 11.01, 11.37], [1.98, 5.19, 11.4], [0.0, 0.76, 12.84], [0.0, 6.56, 12.84], [0.0, 3.1, 13.36], [0.0, 8.83, 13.42], [1.98, 5.63, 13.7], [1.98, 11.37, 13.76], [1.98, 2.11, 14.29], [1.98, 7.91, 14.29], [0.0, 3.47, 15.73], [0.0, 9.27, 15.73], [0.0, 5.81, 16.26], [0.0, 11.54, 16.31], [1.98, 8.34, 16.6], [1.98, 2.48, 16.65], [1.98, 4.82, 17.18], [1.98, 10.62, 17.18], [0.0, 6.18, 18.63], [0.0, 0.38, 18.63], [0.0, 8.52, 19.15], [0.0, 2.66, 19.21], [1.98, 11.05, 19.49], [1.98, 5.19, 19.55], [1.98, 7.53, 20.07], [1.98, 1.73, 20.07], [3.96, 8.83, 21.55], [0.0, 3.15, 21.47], [3.96, 11.16, 21.96], [0.01, 5.38, 22.2], [1.98, 2.19, 22.34], [1.98, 7.85, 22.49], [1.97, 10.18, 22.99], [1.99, 4.45, 23.04], [3.94, 11.34, 24.28], [0.02, 5.82, 24.56], [3.93, 2.19, 24.72], [0.01, 8.08, 25.18], [2.01, 4.79, 25.4], [1.97, 10.44, 25.38], [1.95, 1.1, 25.15], [1.98, 7.23, 26.09], [1.77, 7.07, 46.74], [1.77, 7.18, 44.91], [3.76, 7.23, 44.73], [1.77, 2.98, 43.7], [1.77, 5.63, 43.67], [1.77, 4.28, 42.19], [3.76, 4.28, 42.14], [1.77, 5.73, 40.79], [1.77, 2.83, 40.79], [1.77, 7.18, 39.37], [3.75, 7.18, 39.37], [1.77, 2.83, 37.96], [1.77, 5.73, 37.96], [1.77, 4.28, 36.54], [3.75, 4.28, 36.54], [1.77, 5.73, 35.12], [1.77, 2.83, 35.12], [1.77, 7.18, 33.7], [3.75, 7.18, 33.7], [1.77, 2.83, 32.29], [1.77, 5.73, 32.29], [1.68, 4.3, 30.93], [3.66, 4.28, 30.79], [1.56, 5.76, 29.49], [1.68, 2.65, 29.68], [2.17, 7.09, 28.1], [0.1, 7.84, 27.78], [3.18, 5.41, 27.48], [1.77, 1.27, 46.74], [1.77, 1.38, 44.91], [3.76, 1.43, 44.73], [1.77, 8.78, 43.7], [1.77, 11.43, 43.67], [1.77, 10.08, 42.19], [3.76, 10.08, 42.14], [1.77, 11.53, 40.79], [1.77, 8.63, 40.79], [1.77, 1.38, 39.37], [3.75, 1.38, 39.37], [1.77, 8.63, 37.96], [1.77, 11.53, 37.96], [1.77, 10.08, 36.54], [3.75, 10.08, 36.54], [1.77, 11.53, 35.12], [1.77, 8.63, 35.12], [1.77, 1.38, 33.7], [3.75, 1.38, 33.7], [1.77, 8.63, 32.29], [1.77, 11.53, 32.29], [1.84, 10.05, 30.9], [3.82, 10.12, 30.86], [1.79, 11.38, 29.33], [2.03, 8.57, 29.48], [1.74, 1.42, 28.2], [3.73, 1.14, 27.94], [1.77, 3.0, 27.07]], "relaxed_positions_A": [[0.0, 7.12, 7.6], [3.96, 1.16, 7.02], [0.0, 9.42, 7.62], [3.96, 3.4, 7.71], [1.98, 0.24, 7.81], [1.99, 5.98, 7.88], [1.98, 8.5, 8.61], [1.98, 2.49, 8.49], [0.0, 9.7, 9.97], [3.96, 3.83, 9.95], [0.01, 0.43, 10.47], [3.96, 6.14, 10.55], [1.98, 2.91, 10.85], [1.99, 8.67, 10.94], [1.98, 11.01, 11.37], [1.98, 5.19, 11.4], [0.0, 0.76, 12.84], [0.0, 6.56, 12.84], [0.0, 3.1, 13.36], [0.0, 8.83, 13.42], [1.98, 5.63, 13.7], [1.98, 11.37, 13.76], [1.98, 2.11, 14.29], [1.98, 7.91, 14.29], [0.0, 3.47, 15.73], [0.0, 9.27, 15.73], [0.0, 5.81, 16.26], [0.0, 11.54, 16.31], [1.98, 8.34, 16.6], [1.98, 2.48, 16.65], [1.98, 4.82, 17.18], [1.98, 10.62, 17.18], [0.0, 6.18, 18.63], [0.0, 0.38, 18.63], [0.0, 8.52, 19.15], [0.0, 2.66, 19.21], [1.98, 11.05, 19.49], [1.98, 5.19, 19.55], [1.98, 7.53, 20.07], [1.98, 1.73, 20.07], [3.96, 8.82, 21.53], [0.0, 3.15, 21.49], [3.96, 11.16, 22.0], [0.01, 5.38, 22.19], [1.98, 2.19, 22.34], [1.98, 7.88, 22.53], [1.97, 10.21, 23.05], [1.99, 4.46, 23.05], [3.94, 11.34, 24.33], [0.02, 5.81, 24.59], [3.93, 2.19, 24.79], [0.02, 8.08, 25.16], [2.01, 4.77, 25.39], [1.97, 10.47, 25.47], [1.95, 1.1, 25.19], [1.98, 7.22, 26.12], [1.76, 7.05, 46.73], [1.76, 7.16, 44.91], [3.75, 7.21, 44.72], [1.76, 2.96, 43.7], [1.76, 5.61, 43.66], [1.76, 4.26, 42.18], [3.75, 4.26, 42.13], [1.76, 5.71, 40.79], [1.76, 2.81, 40.79], [1.76, 7.16, 39.37], [3.74, 7.16, 39.37], [1.76, 2.81, 37.95], [1.76, 5.71, 37.95], [1.76, 4.26, 36.53], [3.74, 4.26, 36.53], [1.76, 5.71, 35.11], [1.76, 2.81, 35.11], [1.76, 7.16, 33.7], [3.74, 7.16, 33.7], [1.76, 2.81, 32.28], [1.76, 5.71, 32.28], [1.68, 4.28, 30.88], [3.66, 4.25, 30.83], [1.54, 5.76, 29.52], [1.68, 2.61, 29.7], [2.19, 7.08, 28.09], [0.11, 7.84, 27.83], [3.18, 5.4, 27.53], [1.76, 1.25, 46.73], [1.76, 1.36, 44.91], [3.75, 1.41, 44.72], [1.76, 8.76, 43.7], [1.76, 11.41, 43.66], [1.76, 10.06, 42.18], [3.75, 10.06, 42.13], [1.76, 11.51, 40.79], [1.76, 8.61, 40.79], [1.76, 1.36, 39.37], [3.74, 1.36, 39.37], [1.76, 8.61, 37.95], [1.76, 11.51, 37.95], [1.76, 10.06, 36.53], [3.74, 10.06, 36.53], [1.76, 11.51, 35.11], [1.76, 8.61, 35.11], [1.76, 1.36, 33.7], [3.74, 1.36, 33.7], [1.76, 8.61, 32.28], [1.76, 11.51, 32.28], [1.83, 10.04, 30.86], [3.81, 10.11, 30.9], [1.77, 11.39, 29.35], [2.04, 8.56, 29.5], [1.73, 1.41, 28.16], [3.72, 1.13, 27.99], [1.77, 3.06, 27.14]], "largest_force_eV_per_A": 0.011}, "notes_on_the_results": {"warnings": ["ScF₃'s bare levels, and so the dipole, are those of its partly filled plane, and may be far from a real surface's. So may the line-up, where the crystals hardly bond.", "The joined cell has rearranged, moving an atom of F in ScF₃ by 3.2 Å, and another search could end elsewhere.", "Alone, the slab of ScF₃ has rearranged, moving an atom of F by 1.4 Å. Its bare levels are that slab's, and the work is measured against it."]}, "run_times": ["structure search with the learned potential PET-MAD and D3 (112 atoms): 356 s on 16 vCPUs (AMD EPYC).", "r²SCAN+rVV10 potentials and edges of a bulk crystal in our DFT code, 2 runs (4 to 8 atoms): 4 to 6 s each on 16 vCPUs (AMD EPYC).", "HSE06 band edges of a bulk crystal in our DFT code, 2 runs (4 to 8 atoms): 5 to 9 s each on 16 vCPUs (AMD EPYC).", "r²SCAN+rVV10 relaxation of a slab in our DFT code, 3 runs (56 to 112 atoms): 52 to 466 s each on 16 vCPUs (AMD EPYC).", "r²SCAN+rVV10 single point of a slab in our DFT code, 3 runs (56 to 112 atoms): 30 to 156 s each on 16 vCPUs (AMD EPYC, Intel Xeon)."]}